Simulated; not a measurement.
{"property": "nucleation of a metal on a surface: a small cluster, flat against heaped", "metal": "Pd", "atoms": 6, "substrate": "graphene", "series": ["Pd clusters on graphene, by the number of atoms", "Clusters of 6 atoms on graphene, by the metal", "Clusters of 6 Pd atoms, by the substrate"], "slab": "It's one free-standing layer. Its cell has 50 atoms.", "method": "Plane-wave PAW DFT, with a dipole correction, a 4×4 k-mesh and 0.05 eV of Gaussian smearing, from which the energies are extrapolated to none. r²SCAN+rVV10 (cutoff 450 eV) chose the structures. PBEsol (420 eV) and rev-vdW-DF2 (420 eV) relaxed those again wherever they give a value, with no wider search. Each of these has its own lattice constant. In the DFT code each final energy had a search for lower electronic states with collinear spins, which doesn't try every magnetic order. There is no spin–orbit, zero-point or thermal term, and no vibrations were calculated. The free atom is in each method's lowest state, which needn't be the real atom's.", "search": "The learned potentials PET-MAD-S v1.6.0 and PET-OMat-S v1.0.0 (with D3) and a third one relaxed 506 random, grown and altered starts, and any that split or came within 4.3 Å of its periodic image was dropped. r²SCAN+rVV10 at 450 eV on a 2×2 k-mesh shifted off Γ began to relax 22 of their low structures, and went on with 8, of which 3 had the full settings. A potential also chose some of the relaxations' steps, but every structure here ends on DFT's own forces (at most 0.06 eV/Å, or 0.08 in the other relaxed methods).", "definitions": "A cluster is heaped if an atom sits on top of others, or stands over 1.2 Å above one and clearly further from the slab, so an upright one counts. Any other is called flat, and can be tilted, puckered or even three-dimensional. Either may be a saddle. One under which a bond of the slab has parted counts apart, as reacted. Reactions, alloying and defects weren't searched for. But for their difference, the energies are of the lower of flat and heaped, and a positive binding is a gain.", "known_errors": "This method missed our own marks against measurements. In r²SCAN+rVV10, dimers' binding on metals had a median error of 47% (0.09 eV; always guessing the measured median gives 34%), too strong in 6 of 14, with the right sign in 10 of 11 changes over 0.1 eV. Lone atoms' binding, nearly all on metals, had a median error of 26% (0.53 eV; always guessing the measured median gives 15%), too strong in 21 of 26, with the right sign in 48 of 62 changes over 0.1 eV. Whether the flat cluster of six is the lower gave the observed wetting in 50 of 59 pairs, and wrongly said 'wets' in 9 and 'does not wet' in 0, while guessing that metals alone are wetted gets 50. No nitride, silica or passivated face was among these. A search of twice the effort from another seed, on 25 random pairs of this sort, ended over 0.1 eV lower for 8 of 129 structures and as much higher for 1 (by at most 1.2 eV, or 11% of that one's binding against free atoms). It found 6 forms that the first hadn't, and missed 3. With a denser mesh (and a metal one layer thicker) or a wider sheet, the binding per atom of 12 clusters of four against free atoms moved by at most 0.09 eV (2%). Heaped less flat moved by at most 0.11 eV (10% of its mean size), but for one case whose new search missed the lowest heap, by 2.0 eV.", "doubts": ["Bulk Pd is magnetic in r²SCAN+rVV10, which the real metal isn't."], "energies_eV": {"heaped less flat, for the whole cluster (positive if flat is lower)": {"r²SCAN+rVV10": -1.87, "PBEsol": -1.74, "rev-vdW-DF2": -1.82}, "binding per atom, against lone adatoms": {"r²SCAN+rVV10": 1.05, "PBEsol": 1.07, "rev-vdW-DF2": 0.98}, "binding of the last atom, against a lone adatom": {"r²SCAN+rVV10": 1.64, "PBEsol": 1.69, "rev-vdW-DF2": 1.56}, "energy per atom over the bulk metal": {"r²SCAN+rVV10": 1.88, "PBEsol": 1.84, "rev-vdW-DF2": 1.73}, "binding per atom, against free atoms": {"r²SCAN+rVV10": 2.56, "PBEsol": 2.6, "rev-vdW-DF2": 2.29}, "binding against two clusters, of 4 and 2 atoms": {"r²SCAN+rVV10": 2.48, "PBEsol": 2.54, "rev-vdW-DF2": 2.36}, "binding against two clusters, of 3 and 3 atoms": {"r²SCAN+rVV10": 3.33, "PBEsol": 3.25, "rev-vdW-DF2": 3.15}}, "agreement_on_the_sign": {"heaped less flat, for the whole cluster (positive if flat is lower)": "all 3 methods agree", "binding per atom, against lone adatoms": "all 3 methods agree"}, "structures_in_r²SCAN+rVV10": {"surface_cell_ang": [[12.27, 0.0], [6.14, 10.63]], "flat": {"shape": "planar", "raised_atoms": 0, "distances_between_neighbours_ang": [2.64, 2.64, 2.67, 2.67, 2.68, 2.68, 2.75, 2.75, 2.76], "each_atom's_nearest_in_the_slab_ang": ["C 2.26, C 2.26", "C 2.26, C 2.34", "C 2.26, C 2.26", "C 2.14, C 2.22", "C 2.23, C 2.23", "C 2.23, C 2.24"], "heights_over_the_clean_slab's_highest_atom_but_H_ang": [2.47, 2.42, 2.46, 2.3, 2.24, 2.26], "largest_move_of_a_slab_atom_but_H_ang": 0.35, "bader_charge_e": 0.54, "atoms'_Hirshfeld_moments_muB": [0.2, 0.6, 0.2, 0.1, 0.3, 0.3], "moment_of_the_cell_muB": 2.0, "work_function_eV": 4.11, "binding_within_the_cluster_lifted_off_and_frozen_eV": 10.09, "binding_of_that_frozen_cluster_to_the_slab_eV": 3.39, "distance_to_its_periodic_image_ang": 6.9, "atoms_from_its_middle_ang": ["Pd 0.00 1.60 0.11", "Pd -1.37 -0.79 0.06", "Pd 1.38 -0.80 0.10", "Pd 2.67 1.54 -0.06", "Pd -0.03 -3.06 -0.12", "Pd -2.66 1.51 -0.10"], "nearest_slab_atoms_ang": ["C 1.90 1.10 -2.00", "C 3.13 1.81 -2.21", "C -1.83 1.82 -2.14", "C 0.65 -2.48 -2.16", "C -0.60 -3.18 -2.27", "C -3.06 1.08 -2.26", "C -0.60 -0.34 -2.01", "C -0.59 1.10 -2.01", "C 0.64 1.83 -2.05", "C 0.65 -1.05 -2.02", "C 1.90 -0.34 -2.05", "C -1.84 -1.05 -2.22", "C -0.59 -4.60 -2.40", "C -4.28 1.80 -2.40", "C 4.34 1.09 -2.35", "C 3.10 3.23 -2.35", "C -1.83 -2.47 -2.34", "C -3.06 -0.34 -2.34", "C 1.88 -3.17 -2.36", "C -1.82 3.23 -2.35", "C 3.11 -1.05 -2.29", "C 0.64 3.23 -2.28", "C 0.64 -5.29 -2.45", "C -4.27 3.22 -2.44", "C 1.87 -4.58 -2.46", "C -3.04 3.93 -2.45"]}, "heaped": {"shape": "three-dimensional", "raised_atoms": 3, "distances_between_neighbours_ang": [2.54, 2.58, 2.58, 2.6, 2.64, 2.64, 2.68, 2.68, 2.71, 2.71, 2.72, 2.72], "each_atom's_nearest_in_the_slab_ang": ["C 2.26, C 2.27", "C 2.26, C 2.28", "C 4.39", "C 4.39", "C 2.21, C 2.27", "C 4.44"], "heights_over_the_clean_slab's_highest_atom_but_H_ang": [2.29, 2.29, 4.49, 4.49, 2.28, 4.5], "largest_move_of_a_slab_atom_but_H_ang": 0.19, "bader_charge_e": 0.35, "atoms'_Hirshfeld_moments_muB": [0.3, 0.3, 0.4, 0.4, 0.1, 0.4], "moment_of_the_cell_muB": 2.0, "work_function_eV": 4.02, "binding_within_the_cluster_lifted_off_and_frozen_eV": 13.01, "binding_of_that_frozen_cluster_to_the_slab_eV": 2.35, "distance_to_its_periodic_image_ang": 9.6, "atoms_from_its_middle_ang": ["Pd -1.30 0.76 -1.10", "Pd 1.30 0.76 -1.10", "Pd 1.27 -0.71 1.10", "Pd -1.27 -0.71 1.10", "Pd 0.00 -1.63 -1.11", "Pd 0.00 1.54 1.11"], "nearest_slab_atoms_ang": ["C 0.00 -2.17 -3.26", "C 1.23 1.41 -3.26", "C -1.23 1.41 -3.26", "C 0.00 -0.74 -3.20", "C -1.24 -0.02 -3.24", "C 1.24 -0.02 -3.24", "C -1.24 -2.87 -3.33", "C 1.24 -2.87 -3.33", "C 2.47 2.12 -3.35", "C -2.47 2.11 -3.36", "C 0.00 2.13 -3.29", "C -2.47 -0.74 -3.36", "C 2.47 -0.74 -3.36", "C -3.69 1.40 -3.41", "C 3.69 1.40 -3.41", "C 2.46 -2.15 -3.38", "C -2.46 -2.15 -3.38"]}}, "lone_adatom": {"binding_against_the_free_atom_eV": {"r²SCAN+rVV10": 1.51, "PBEsol": 1.54, "rev-vdW-DF2": 1.32}, "in_r²SCAN+rVV10": {"each_atom's_nearest_in_the_slab_ang": ["C 2.15, C 2.17"], "heights_over_the_clean_slab's_highest_atom_but_H_ang": [2.18], "largest_move_of_a_slab_atom_but_H_ang": 0.14, "bader_charge_e": 0.19, "atoms'_Hirshfeld_moments_muB": [0.0], "moment_of_the_cell_muB": 0.0, "work_function_eV": 3.79}}, "free_atom's_unpaired_electrons": {"r²SCAN+rVV10": 0.0, "PBEsol": 0.0, "rev-vdW-DF2": 0.0}, "bulk_metal_cohesive_energy_eV": {"r²SCAN+rVV10": 4.44, "PBEsol": 4.44, "rev-vdW-DF2": 4.02}, "clean_slab_in_r²SCAN+rVV10": {"work_function_eV": 4.27}, "other_runs": "Those of the lone adatom, the clean slab and the other references are in this pair's record of two atoms, and each smaller cluster's in its own.", "run_times": ["relaxations with a learned potential, and not DFT, 5 runs (56 atoms): 1 to 14 s each on one shared H100.", "search for a cluster's structures on the learned potential PET-MAD-S v1.6.0 (56 atoms): 506 s on 8 vCPUs (AMD EPYC).", "search for a cluster's structures on the learned potential PET-OMat-S v1.0.0 (56 atoms): 277 s on 8 vCPUs (AMD EPYC).", "r²SCAN+rVV10 points of a first look at a cluster, in the DFT code, 10 runs (56 atoms): 47 to 66 s each on 8 vCPUs (AMD EPYC).", "r²SCAN+rVV10 points of a first look at a cluster (first steps chosen on PET-MAD-S v1.6.0, corrected to them), in the DFT code, 3 runs (56 atoms): 52 to 82 s each on 8 vCPUs (AMD EPYC).", "r²SCAN+rVV10 points of a first look at a cluster (first steps chosen on PET-OMat-S v1.0.0, corrected to them), in the DFT code, 9 runs (56 atoms): 50 to 68 s each on 8 vCPUs (AMD EPYC).", "r²SCAN+rVV10 points that relax a cluster, in the DFT code, 3 runs (56 atoms): 37 to 68 s each on 8 vCPUs (AMD EPYC).", "r²SCAN+rVV10 points that relax a cluster (first steps chosen on PET-OMat-S v1.0.0, corrected to them), in the DFT code, 3 runs (56 atoms): 37 to 97 s each on 8 vCPUs (AMD EPYC).", "r²SCAN+rVV10 points that relax a cluster (first steps chosen on PET-MAD-S v1.6.0, corrected to them), in the DFT code, 2 runs (56 atoms): 39 to 111 s each on 8 vCPUs (AMD EPYC).", "r²SCAN+rVV10 points that relax a cluster, with the search for lower states, in the DFT code (56 atoms): 282 s on 16 vCPUs (AMD EPYC).", "r²SCAN+rVV10 points that relax a cluster, with the search for lower states (first steps chosen on PET-OMat-S v1.0.0, corrected to them), in the DFT code (56 atoms): 232 s on 16 vCPUs (AMD EPYC).", "r²SCAN+rVV10 points that relax a cluster, with the search for lower states (first steps chosen on PET-MAD-S v1.6.0, corrected to them), in the DFT code (56 atoms): 245 s on 16 vCPUs (AMD EPYC).", "PBEsol points that relax a cluster, with the search for lower states (first steps chosen on PET-OMat-S v1.0.0, corrected to them), in the DFT code (56 atoms): 148 s on 16 vCPUs (AMD EPYC).", "rev-vdW-DF2 points that relax a cluster, with the search for lower states (first steps chosen on PET-OMat-S v1.0.0, corrected to them), in the DFT code (56 atoms): 155 s on 16 vCPUs (AMD EPYC).", "r²SCAN+rVV10 single points of a cluster lifted off its slab, with the search for lower states, in the DFT code, 2 runs (6 atoms): 70 to 424 s each on 8 vCPUs (AMD EPYC).", "PBEsol points that relax a cluster, with the search for lower states (first steps chosen on PET-MAD-S v1.6.0, corrected to them), in the DFT code (56 atoms): 185 s on 16 vCPUs (AMD EPYC).", "rev-vdW-DF2 points that relax a cluster, with the search for lower states (first steps chosen on PET-MAD-S v1.6.0, corrected to them), in the DFT code (56 atoms): 161 s on 16 vCPUs (AMD EPYC)."]}